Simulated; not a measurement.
{"property": "energy of slip along a plane", "host": "CoSi2", "host_structure": "fluorite-type", "slip": "slip by [1 0 0] on (0 0 1)", "condition": "+2% of biaxial strain", "series": ["The slip by [1 0 0] on (0 0 1) in fluorite-type CoSi2, by biaxial strain"], "definition": "It's the generalised stacking-fault energy: the excess over the perfect crystal, for each unit of area, as the crystal above a plane slips on that below. Its highest value is the unstable fault energy, and isn't a dislocation's Peierls barrier. On the straight path the atoms and the cell relax only along the normal. Its second half mirrors its first. On the free path they also relax sideways, at right angles to the vector. No atom relaxes along the vector, and the plane keeps its smallest cell, so a lower route may exist. Where the plane has unlike gaps between its layers of atoms, the curve is for one of them, which the structure shows. The strain lies in the fault's plane, and the crystal is free along the normal.", "method": "r²SCAN, with plane waves and PAW, in a leaning periodic cell of 24 atoms with no vacuum, and one slip plane in its 21 Å. The learned potential PET-MAD mapped 187 shifts, up to 1.9 Å to either side of the straight path, in the unstrained neutral crystal. Its lowest route gave the free path's starts. The plane waves faded out smoothly about a cutoff of 510 eV, with Gaussian smearing of 0.2 eV, and energies are taken to zero width. It was relaxed on 9×9×2 k-points, and its energy is on 15×15×2. The DFT code's search for lower electronic states ran on each final structure, and included magnetic ones. PBEsol, RPBE and LDA repeated the highest points as single points on r²SCAN's structures, at 390, 390 and 390 eV. The structures were scaled by 0.999 for PBEsol, 1.014 for RPBE and 0.992 for LDA, which brings the pure host to that functional's own volume. There is no spin–orbit coupling, and no vibration or temperature. Neighbours are listed out to 2.81 Å, or to 1.22 times the nearest one's distance if that is more.", "known_errors": "The energy of slip hasn't been checked against measurements. Cells half as long again moved six curves' tops by 0.3% on average. A search on a wider grid, with about four times the points, found no lower unbroken path for any of 20 curves drawn at random. The effect of strain or of carriers hasn't been checked against measurements.", "geometry_r2SCAN": {"vector_in_the_printed_cells_ang": [3.834, 3.834, 0.0], "its_length_ang": 5.422, "gap_between_the_atomic_planes_ang": 1.3}, "straight_path": {"highest_energy_mJ_per_m2": {"r2SCAN": 1954, "PBEsol": 1852, "RPBE": 1620, "LDA": 1908}, "agreement": "The methods agree on the sign. They span 334, or 18% of their mean size.", "its_share_of_the_vector": 0.25, "steepest_slope_r2SCAN_GPa": 22.2, "curve_r2SCAN": {"share_of_the_vector": [0.062, 0.125, 0.188, 0.25, 0.312, 0.375, 0.438, 0.5], "energy_mJ_per_m2": [417, 1143, 1675, 1954, 1863, 1533, 994, 659], "restoring_stress_GPa": [20.96, 19.11, 12.24, 2.77, -6.42, -13.2, -16.4, 0.0], "expansion_along_the_normal_ang": [0.06, 0.19, 0.32, 0.36, 0.3, 0.19, 0.09, 0.05], "shortest_distance_across_the_plane_ang": ["Co–Si 2.19", "Co–Si 2.18", "Co–Si 2.21", "Co–Si 2.21", "Co–Si 2.18", "Co–Si 2.16", "Co–Si 2.18", "Co–Si 2.30"]}, "at_the_highest_point_r2SCAN": {"on_the_coarser_mesh_mJ_per_m2": 1922, "nearest_inequivalent_atoms": [{"element": "Co", "height_ang": -3.42, "neighbours_ang": "4 Si at 2.312, 4 Si at 2.318", "bader_charge_e": -1.08}, {"element": "Si", "height_ang": -2.13, "neighbours_ang": "2 Co at 2.292, 2 Co at 2.312, 1 Si at 2.595, 4 Si at 2.711", "bader_charge_e": 0.61}, {"element": "Co", "height_ang": -0.87, "neighbours_ang": "2 Si at 2.206, 4 Si at 2.292", "bader_charge_e": -0.95}, {"element": "Si", "height_ang": 0.87, "neighbours_ang": "1 Co at 2.206, 2 Co at 2.253, 1 Si at 2.574, 4 Si at 2.711", "bader_charge_e": 0.42}, {"element": "Co", "height_ang": 2.05, "neighbours_ang": "4 Si at 2.253, 4 Si at 2.367", "bader_charge_e": -1.08}, {"element": "Si", "height_ang": 3.44, "neighbours_ang": "2 Co at 2.300, 2 Co at 2.367, 1 Si at 2.574, 1 Si at 2.598, 4 Si at 2.711", "bader_charge_e": 0.53}], "cell_ang": [[3.834, 0.0, 0.0], [0.0, 3.834, 0.0], [0.958, 0.958, 21.162]], "atoms_ang": ["Si 3.834 1.917 0.644", "Si 1.917 3.834 0.644", "Co 1.917 1.917 1.944", "Si 1.917 3.834 3.243", "Si 3.834 1.917 3.243", "Co 3.834 3.834 4.545", "Si 3.834 1.917 5.843", "Si 1.917 3.834 5.843", "Co 1.917 1.917 7.146", "Si 1.917 3.834 8.437", "Si 3.834 1.917 8.437", "Co 3.834 3.834 9.694", "Si 0.958 2.875 11.435", "Si 2.875 0.958 11.435", "Co 2.875 2.875 12.620", "Si 2.875 0.958 14.009", "Si 0.958 2.875 14.009", "Co 0.958 0.958 15.279", "Si 0.958 2.875 16.606", "Si 2.875 0.958 16.606", "Co 2.875 2.875 17.904", "Si 2.875 0.958 19.207", "Si 0.958 2.875 19.207", "Co 0.958 0.958 20.508"]}}, "free_path": {"highest_energy_mJ_per_m2": {"r2SCAN": 1879, "PBEsol": 1762, "RPBE": 1547, "LDA": 1821}, "agreement": "The methods agree on the sign. They span 332, or 19% of their mean size.", "its_share_of_the_vector": 0.25, "curve_r2SCAN": {"share_of_the_vector": [0.062, 0.125, 0.188, 0.25, 0.312, 0.375, 0.438, 0.5, 0.562, 0.625, 0.688, 0.75, 0.812, 0.875, 0.938], "energy_mJ_per_m2": [344, 1042, 1610, 1879, 1755, 1368, 870, 661, 870, 1368, 1755, 1879, 1610, 1042, 344], "restoring_stress_GPa": [18.19, 20.08, 13.0, 1.47, -7.69, -14.81, -11.78, 0.04, 11.79, 14.81, 7.69, -1.47, -12.99, -20.07, -18.21], "expansion_along_the_normal_ang": [0.02, 0.11, 0.24, 0.28, 0.23, 0.11, 0.05, 0.05, 0.05, 0.11, 0.22, 0.28, 0.24, 0.11, 0.02], "move_to_the_side_ang": [0.0, 0.0, 0.0, 0.0, 0.0, 0.0, 0.0, 0.0, 0.0, 0.0, 0.0, 0.0, 0.0, 0.0, 0.0], "shortest_distance_across_the_plane_ang": ["Co–Si 2.21", "Co–Si 2.18", "Co–Si 2.19", "Co–Si 2.19", "Co–Si 2.18", "Co–Si 2.17", "Co–Si 2.20", "Co–Si 2.30", "Co–Si 2.20", "Co–Si 2.17", "Co–Si 2.18", "Co–Si 2.19", "Co–Si 2.19", "Co–Si 2.18", "Co–Si 2.21"]}, "at_the_highest_point_r2SCAN": {"on_the_coarser_mesh_mJ_per_m2": 1845, "nearest_inequivalent_atoms": [{"element": "Co", "height_ang": -3.39, "neighbours_ang": "2 Si at 2.306, 6 Si at 2.318", "bader_charge_e": -1.08}, {"element": "Si", "height_ang": -2.09, "neighbours_ang": "1 Co at 2.296, 2 Co at 2.306, 1 Co at 2.317, 1 Si at 2.596, 1 Si at 2.692, 2 Si at 2.711, 1 Si at 2.730", "bader_charge_e": 0.6}, {"element": "Co", "height_ang": -0.82, "neighbours_ang": "2 Si at 2.191, 2 Si at 2.296, 2 Si at 2.307", "bader_charge_e": -0.97}, {"element": "Si", "height_ang": 0.82, "neighbours_ang": "1 Co at 2.191, 1 Co at 2.198, 1 Co at 2.312, 1 Si at 2.523, 1 Si at 2.574, 2 Si at 2.718", "bader_charge_e": 0.45}, {"element": "Co", "height_ang": 2.01, "neighbours_ang": "2 Si at 2.198, 2 Si at 2.312, 2 Si at 2.360, 2 Si at 2.373", "bader_charge_e": -1.08}, {"element": "Si", "height_ang": 3.39, "neighbours_ang": "1 Co at 2.294, 1 Co at 2.307, 1 Co at 2.360, 1 Co at 2.373, 1 Si at 2.575, 1 Si at 2.598, 1 Si at 2.688, 2 Si at 2.711, 1 Si at 2.734", "bader_charge_e": 0.53}], "cell_ang": [[3.834, 0.0, 0.0], [0.0, 3.834, 0.0], [0.959, 0.958, 21.08]], "atoms_ang": ["Si 3.836 1.915 0.689", "Si 1.918 3.833 0.689", "Co 1.918 1.915 1.989", "Si 1.919 3.832 3.288", "Si 3.835 1.916 3.288", "Co 3.835 3.832 4.590", "Si 3.835 1.915 5.888", "Si 1.919 3.832 5.888", "Co 1.919 1.915 7.193", "Si 1.912 3.839 8.484", "Si 3.842 1.909 8.484", "Co 3.835 3.832 9.757", "Si 1.027 2.807 11.399", "Si 2.810 1.024 11.399", "Co 2.877 2.874 12.584", "Si 2.885 0.949 13.972", "Si 0.952 2.882 13.972", "Co 0.960 0.957 15.243", "Si 0.959 2.875 16.570", "Si 2.878 0.956 16.570", "Co 2.877 2.874 17.867", "Si 2.877 0.956 19.170", "Si 0.960 2.874 19.170", "Co 0.960 0.957 20.471"]}}, "perfect_crystal_r2SCAN": {"space_group": "Fm-3m (225)", "unstrained_cell_to_which_the_indices_refer": {"a_ang": 5.316, "b_ang": 5.316, "c_ang": 5.316, "alpha": 90.0, "beta": 90.0, "gamma": 90.0}, "bulk_modulus_at_fixed_shape_and_sites_GPa": 197, "stress_xx_yy_zz_GPa_tension_positive": [4.7, 4.7, 0.1], "atoms": [{"element": "Si", "neighbours_ang": "4 Co at 2.316, 2 Si at 2.600, 4 Si at 2.711", "bader_charge_e": 0.53}, {"element": "Co", "neighbours_ang": "8 Si at 2.316", "bader_charge_e": -1.07}]}, "run_times": ["r²SCAN relaxation of the perfect crystal, in the DFT code (3 atoms): 17 s on 8 vCPUs (AMD EPYC).", "a search of paths of slip on the learned potential PET-MAD (15 atoms): 34 s on 16 vCPUs (Intel Xeon).", "r²SCAN single points of the perfect crystal, in the DFT code (24 atoms): 145 s on 8 vCPUs (AMD EPYC).", "r²SCAN relaxations and single points along a slip, in the DFT code, 3 runs (24 atoms): 652 to 10,555 s each on 16 vCPUs (AMD EPYC 9755, Intel Xeon, Intel Xeon Platinum 8488C).", "PBEsol search for the perfect crystal's volume, in the DFT code (3 atoms): 5 s on 8 vCPUs (AMD EPYC).", "PBEsol single points on r²SCAN's structures, in the DFT code (24 atoms): 161 s on 16 vCPUs (AMD EPYC).", "RPBE search for the perfect crystal's volume, in the DFT code (3 atoms): 7 s on 8 vCPUs (AMD EPYC).", "RPBE single points on r²SCAN's structures, in the DFT code (24 atoms): 415 s on 16 vCPUs (Intel Xeon).", "LDA search for the perfect crystal's volume, in the DFT code (3 atoms): 8 s on 8 vCPUs (AMD EPYC).", "LDA single points on r²SCAN's structures, in the DFT code (24 atoms): 342 s on 16 vCPUs (Intel Xeon)."]}